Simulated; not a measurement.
{"material": "P6₃mc ZnS(10-10) [4H polytype] on P-42₁m BaSe₃(100)", "family": "junctions of semiconductors and insulators", "design": {"substrate": "BaSe3", "film": "ZnS P6_3mc", "fit": 1}, "method": "One abrupt interface between two stoichiometric slabs in vacuum, at 0 K, with the film strained to the substrate. Indices are on the axes of each space group's standard setting. Each crystal was relaxed beforehand in r²SCAN+rVV10 in VASP. The learned potential PET-MAD ranked its faces and endings, and with D3 chose the arrangement, and but for magnetic metals and some other magnets set the film's thinning and inner displacements and each slab's far face, which DFT holds as they are. r²SCAN+rVV10 in our DFT code (PAW, 480 eV, dipole correction) relaxed up to 6 Å on each side of the interface, and the same atoms of each slab alone, for up to three pairs of endings. The values are those of the pair with the highest work of separation less the cost of its two cuts, which is the potential's less what the bare slabs gain in DFT. Band edges are those of the unstrained bulk crystals in HSE06, plus any spin–orbit shift from r²SCAN in VASP, lined up by the atoms' potentials in each slab's middle, and followed to the interface along any field there.", "check_against_measurements": {"summary": "The valence offsets were compared with published measurements on 103 pairs, whatever face was measured, and the conduction offsets on 40, many of them derived from measured gaps. They were 0.91 and 0.93 eV off (root mean square). Half of the valence offsets were within 0.38 eV, but 19 missed by over 1 eV, and the worst by 3.9 eV. Sorted afterwards, those with a face that is said to be made neutral by a partly filled plane, or with a warning of a field, did no better than predicting no change, and those with a gap of over 6 eV were about 1.2 eV off. The work and the dipole are unchecked. About a fifth of the library was added after this comparison: most of its magnets, ordered alloys and semimetals, every crystal of over 24 atoms, and those with Pr, Nd or a noble gas.", "properties": {"valence offset": {"bar": "missed, with a mean error in a change of 0.92 eV, against a bar of 0.35 and 1.76 for predicting no change", "least_change_taken_as_resolved": "0.95 eV"}, "conduction offset": {"bar": "missed, with a mean error in a change of 0.70 eV, against a bar of 0.35 and 1.42 for predicting no change", "least_change_taken_as_resolved": "0.95 eV"}}}, "warnings": ["Nothing tests how far the two crystals would react in time, or whether this interface could be grown. Other faces, endings or oxygen contents can give very different values."], "caution": "Some of these results are doubtful; see the notes after them.", "substrate": {"formula": "BaSe3", "space_group": "P-42_1m", "lattice_lengths_A": [7.308, 7.308, 4.229], "face": "(100)", "cells_in_the_ending": 1, "outer_planes_before_relaxing": "Se, BaSe at 1.4 Å, Se at 2.8 Å", "on_the_relaxed_bare_face": "each element's outermost atom lies at a depth of 0.0 Å for Se and 1.7 Å for Ba", "hse06_gap_eV": 1.86, "r2scan_rvv10_gap_without_spin_orbit_coupling_eV": 1.33, "spin_orbit_coupling_included": true, "bare_ionisation_energy_eV": 5.93, "bare_electron_affinity_eV": 4.07}, "film": {"formula": "ZnS", "space_group": "P6_3mc", "lattice_lengths_A": [3.796, 3.796, 12.425], "face": "(10-10)", "cells_in_the_ending": 1, "outer_planes_before_relaxing": "ZnS, Zn₂S₂ at 1.1 Å, ZnS at 2.2 Å", "on_the_relaxed_bare_face": "each element's outermost atom lies at a depth of 0.0 Å for S and 0.7 Å for Zn", "note": "The lattice lengths are the unstrained crystal's, and the bare levels the strained film's.", "hse06_gap_eV": 3.44, "r2scan_rvv10_gap_without_spin_orbit_coupling_eV": 2.73, "spin_orbit_coupling_included": true, "bare_ionisation_energy_eV": 6.85, "bare_electron_affinity_eV": 3.41}, "fit": "2 cells of ZnS(10-10) on 3 of BaSe₃(100), with [1-210] along [010], in 92.7 Å² and 180 atoms; the film is strained by +2.1% and −3.7% in the plane and +1.0% along its normal", "values": {"valence_offset_eV": -0.75, "conduction_offset_eV": 0.83, "work_of_separation_J_per_m2": 0.45, "shortest_distance_across_A": 2.48, "interface_dipole_eV": 0.17, "alignment": "straddling (type I), with the lower conduction edge in BaSe₃ and the higher valence edge in BaSe₃"}, "standard_errors": {}, "definitions": {"valence_offset_eV": "The film's valence edge less the substrate's.", "conduction_offset_eV": "The film's conduction edge less the substrate's.", "work_of_separation_J_per_m2": "The energy to part the interface into two relaxed slabs, with the film still strained.", "shortest_distance_across_A": "The shortest distance between an atom of the substrate and one of the film.", "interface_dipole_eV": "How far joining raises the film's levels against the substrate's, from where a common vacuum level puts them."}, "search": ["the learned potential PET-MAD, with D3's dispersion, relaxed 32 placings, and has a work of separation of 0.48 J/m² for this one", "BaSe₃ ends, before relaxing and in one cell of its face, in Se, BaSe at 1.4 Å, Se at 2.8 Å", "ZnS ends, before relaxing and in one cell of its face, in ZnS, Zn₂S₂ at 1.1 Å, ZnS at 2.2 Å", "this ZnS is the 4H polytype, with four planes of anions to a repeat"], "other_endings": [], "bonding": "shortest distance across 2.48 Å (Zn–Se, the film's atom first); contacts within 1.17 times their covalent radii and 0.7 Å of both atoms' shortest: Zn–Se 2.2 per nm² at 2.48–2.51 Å, S–Ba 2.2 per nm² at 3.16–3.33 Å", "structure": {"cell_A": [[0.0, 7.308, 0.0], [-12.686, 0.0, 0.0], [0.0, 0.0, 60.48]], "symbols": "Se Ba Se Se Se Ba Se Se Se Ba Se Se Se Ba Se Se Se Ba Se Se Se Ba Se Se Se Ba Se Se Se Ba Se Se Se Ba Se Se Se Ba Se Se Se Ba Se Se Se Ba Se Se Se Ba Se Se Se Ba Se Se Se Ba Se Se Se Ba Se Se Se Ba Se Se Se Ba Se Se Se Ba Se Se Se Ba Se Se Se Ba Se Se Zn S Zn Zn S S Zn S Zn S Zn Zn S S Zn S Zn S Zn Zn S S Zn S Zn S Zn Zn S S Zn S Zn S Zn Zn S S Zn S Zn S Zn Zn S S Zn S Zn S Zn Zn S S Zn S Zn S Zn Zn S S Zn S Zn S Zn Zn S S Zn S Zn S Zn Zn S S Zn S Zn S Zn Zn S S Zn S Zn S Zn Zn S S Zn S", "substrate_atoms": 84, "positions_from_the_learned_potential_A": [[-6.35, 2.01, 7.5], [-8.43, 0.09, 9.2], [-7.68, 3.45, 8.8], [-6.38, 4.96, 10.2], [-6.28, 1.46, 11.28], [-8.44, 3.71, 12.6], [-4.96, 0.04, 12.68], [-6.28, 5.91, 14.02], [-6.4, 2.26, 14.88], [-8.46, 0.0, 16.28], [-7.73, 3.65, 16.28], [-6.4, 5.05, 17.68], [-6.28, 1.4, 18.54], [-8.46, 3.65, 19.93], [-4.95, 0.0, 19.93], [-6.28, 5.91, 21.33], [-6.4, 2.26, 22.19], [-8.46, 0.0, 23.59], [-7.73, 3.65, 23.59], [-6.4, 5.05, 24.98], [-6.28, 1.4, 25.84], [-8.47, 3.6, 27.17], [-4.97, 7.27, 27.2], [-6.33, 5.83, 28.56], [-6.35, 2.21, 29.47], [-8.53, 0.03, 30.62], [-7.82, 3.66, 30.65], [-6.49, 5.01, 32.09], [-2.12, 2.01, 7.5], [-4.21, 0.09, 9.2], [-3.45, 3.45, 8.8], [-2.15, 4.96, 10.2], [-2.06, 1.46, 11.28], [-4.21, 3.71, 12.6], [-0.73, 0.04, 12.68], [-2.06, 5.91, 14.02], [-2.17, 2.26, 14.88], [-4.23, 0.0, 16.28], [-3.5, 3.65, 16.28], [-2.17, 5.05, 17.68], [-2.06, 1.4, 18.54], [-4.23, 3.65, 19.93], [-0.72, 0.0, 19.93], [-2.06, 5.91, 21.33], [-2.17, 2.26, 22.19], [-4.23, 0.0, 23.59], [-3.5, 3.65, 23.59], [-2.17, 5.05, 24.98], [-2.06, 1.4, 25.84], [-4.19, 3.61, 27.24], [-0.77, 7.3, 27.29], [-2.03, 5.87, 28.72], [-2.24, 2.24, 29.93], [-4.26, 7.13, 30.64], [-3.71, 3.68, 31.19], [-2.49, 5.21, 32.69], [-10.58, 2.01, 7.5], [-12.66, 0.09, 9.2], [-11.91, 3.45, 8.8], [-10.61, 4.96, 10.2], [-10.51, 1.46, 11.28], [-12.67, 3.71, 12.6], [-9.19, 0.04, 12.68], [-10.51, 5.91, 14.02], [-10.63, 2.26, 14.88], [0.0, 0.0, 16.28], [-11.96, 3.65, 16.28], [-10.63, 5.05, 17.68], [-10.51, 1.4, 18.54], [0.0, 3.65, 19.93], [-9.18, 0.0, 19.93], [-10.51, 5.91, 21.33], [-10.63, 2.26, 22.19], [0.0, 0.0, 23.59], [-11.96, 3.65, 23.59], [-10.63, 5.05, 24.98], [-10.51, 1.4, 25.84], [-0.01, 3.62, 27.33], [-9.16, 7.22, 27.09], [-10.48, 5.93, 28.57], [-10.92, 2.05, 29.67], [-0.02, 0.53, 32.08], [-12.13, 3.72, 30.84], [-10.74, 5.35, 31.75], [-0.88, 5.4, 52.26], [-2.9, 5.39, 52.98], [-3.76, 7.22, 51.86], [-10.16, 7.22, 51.08], [-6.03, 7.22, 51.8], [-12.33, 7.22, 51.66], [-6.49, 1.74, 50.6], [-9.05, 1.74, 50.48], [-0.54, 7.22, 49.4], [-2.82, 7.22, 49.56], [-3.58, 5.39, 48.35], [-9.93, 5.39, 48.29], [-5.92, 5.4, 48.34], [-12.27, 5.39, 48.35], [-6.74, 7.23, 47.21], [-9.08, 7.22, 47.19], [-0.4, 5.4, 46.16], [-2.74, 5.39, 46.17], [-3.57, 7.21, 45.03], [-9.91, 7.21, 45.02], [-5.91, 7.23, 45.04], [-12.25, 7.23, 45.01], [-6.74, 1.75, 43.89], [-9.08, 1.73, 43.87], [-0.4, 7.23, 42.84], [-2.74, 7.21, 42.86], [-3.57, 5.38, 41.71], [-9.91, 5.39, 41.7], [-5.91, 5.4, 41.72], [-12.25, 5.4, 41.7], [-6.74, 7.23, 40.57], [-9.08, 7.22, 40.55], [-0.4, 5.4, 39.52], [-2.74, 5.39, 39.54], [-3.57, 7.2, 38.39], [-9.93, 7.18, 38.4], [-5.91, 7.27, 38.4], [-12.26, 7.23, 38.4], [-6.8, 1.77, 37.24], [-9.11, 1.71, 37.28], [-0.3, 7.24, 36.2], [-2.73, 7.14, 36.18], [-3.52, 5.31, 34.93], [-10.07, 5.32, 34.96], [-5.85, 5.45, 35.27], [-12.37, 5.47, 34.95], [-7.08, 7.18, 34.52], [-9.19, 7.23, 33.86], [-0.88, 1.74, 52.26], [-2.9, 1.73, 52.98], [-3.76, 3.56, 51.86], [-10.16, 3.57, 51.08], [-6.03, 3.56, 51.8], [-12.33, 3.57, 51.66], [-6.49, 5.39, 50.6], [-9.05, 5.39, 50.48], [-0.54, 3.57, 49.4], [-2.82, 3.57, 49.56], [-3.58, 1.74, 48.35], [-9.93, 1.74, 48.29], [-5.92, 1.75, 48.34], [-12.27, 1.74, 48.35], [-6.74, 3.57, 47.21], [-9.08, 3.56, 47.19], [-0.4, 1.75, 46.16], [-2.74, 1.73, 46.17], [-3.57, 3.56, 45.03], [-9.91, 3.56, 45.02], [-5.91, 3.57, 45.04], [-12.25, 3.58, 45.01], [-6.74, 5.4, 43.89], [-9.08, 5.39, 43.87], [-0.4, 3.58, 42.84], [-2.74, 3.56, 42.86], [-3.57, 1.73, 41.71], [-9.91, 1.73, 41.7], [-5.91, 1.75, 41.72], [-12.25, 1.75, 41.7], [-6.74, 3.57, 40.57], [-9.08, 3.56, 40.55], [-0.4, 1.75, 39.52], [-2.74, 1.73, 39.54], [-3.57, 3.57, 38.41], [-9.94, 3.58, 38.38], [-5.91, 3.55, 38.4], [-12.27, 3.58, 38.35], [-6.82, 5.41, 37.4], [-9.12, 5.39, 37.2], [-0.32, 3.62, 36.1], [-2.74, 3.57, 36.23], [-3.78, 1.7, 35.59], [-10.02, 1.72, 35.12], [-5.94, 1.81, 34.95], [-12.34, 1.75, 34.96], [-7.02, 3.77, 34.17], [-9.2, 3.46, 33.98]], "relaxed_positions_A": [[-6.35, 2.01, 7.5], [-8.43, 0.09, 9.2], [-7.68, 3.45, 8.8], [-6.38, 4.96, 10.2], [-6.28, 1.46, 11.28], [-8.44, 3.71, 12.6], [-4.96, 0.04, 12.68], [-6.28, 5.91, 14.02], [-6.4, 2.26, 14.88], [-8.46, 0.0, 16.28], [-7.73, 3.65, 16.28], [-6.4, 5.05, 17.68], [-6.28, 1.4, 18.54], [-8.46, 3.65, 19.93], [-4.95, 0.0, 19.93], [-6.28, 5.91, 21.33], [-6.4, 2.26, 22.19], [-8.46, 0.0, 23.59], [-7.73, 3.65, 23.59], [-6.4, 5.05, 24.98], [-6.28, 1.4, 25.84], [-8.48, 3.61, 27.19], [-4.94, 7.28, 27.19], [-6.31, 5.85, 28.55], [-6.39, 2.23, 29.48], [-8.58, -0.01, 30.6], [-7.87, 3.66, 30.68], [-6.48, 4.99, 32.08], [-2.12, 2.01, 7.5], [-4.21, 0.09, 9.2], [-3.45, 3.45, 8.8], [-2.15, 4.96, 10.2], [-2.06, 1.46, 11.28], [-4.21, 3.71, 12.6], [-0.73, 0.04, 12.68], [-2.06, 5.91, 14.02], [-2.17, 2.26, 14.88], [-4.23, 0.0, 16.28], [-3.5, 3.65, 16.28], [-2.17, 5.05, 17.68], [-2.06, 1.4, 18.54], [-4.23, 3.65, 19.93], [-0.72, 0.0, 19.93], [-2.06, 5.91, 21.33], [-2.17, 2.26, 22.19], [-4.23, 0.0, 23.59], [-3.5, 3.65, 23.59], [-2.17, 5.05, 24.98], [-2.06, 1.4, 25.84], [-4.19, 3.62, 27.24], [-0.74, 7.33, 27.29], [-2.03, 5.92, 28.71], [-2.27, 2.3, 29.92], [-4.27, 7.14, 30.63], [-3.76, 3.7, 31.2], [-2.47, 5.18, 32.7], [-10.58, 2.01, 7.5], [-12.66, 0.09, 9.2], [-11.91, 3.45, 8.8], [-10.61, 4.96, 10.2], [-10.51, 1.46, 11.28], [-12.67, 3.71, 12.6], [-9.19, 0.04, 12.68], [-10.51, 5.91, 14.02], [-10.63, 2.26, 14.88], [0.0, 0.0, 16.28], [-11.96, 3.65, 16.28], [-10.63, 5.05, 17.68], [-10.51, 1.4, 18.54], [0.0, 3.65, 19.93], [-9.18, 0.0, 19.93], [-10.51, 5.91, 21.33], [-10.63, 2.26, 22.19], [0.0, 0.0, 23.59], [-11.96, 3.65, 23.59], [-10.63, 5.05, 24.98], [-10.51, 1.4, 25.84], [-0.0, 3.65, 27.31], [-9.14, 7.25, 27.1], [-10.49, 5.93, 28.53], [-10.88, 2.13, 29.64], [-0.03, 0.64, 32.04], [-12.16, 3.81, 30.75], [-10.79, 5.38, 31.82], [-0.87, 5.4, 52.28], [-2.9, 5.39, 53.0], [-3.75, 7.21, 51.88], [-10.15, 7.22, 51.1], [-6.03, 7.22, 51.83], [-12.32, 7.22, 51.69], [-6.48, 1.74, 50.62], [-9.04, 1.74, 50.51], [-0.53, 7.22, 49.42], [-2.82, 7.22, 49.58], [-3.58, 5.39, 48.37], [-9.92, 5.39, 48.31], [-5.91, 5.4, 48.36], [-12.26, 5.39, 48.37], [-6.74, 7.23, 47.23], [-9.08, 7.21, 47.22], [-0.39, 5.4, 46.18], [-2.73, 5.39, 46.2], [-3.57, 7.21, 45.05], [-9.91, 7.21, 45.04], [-5.9, 7.23, 45.06], [-12.25, 7.23, 45.04], [-6.74, 1.75, 43.91], [-9.08, 1.73, 43.9], [-0.39, 7.23, 42.86], [-2.73, 7.21, 42.88], [-3.57, 5.38, 41.73], [-9.91, 5.38, 41.73], [-5.9, 5.4, 41.74], [-12.25, 5.4, 41.72], [-6.74, 7.23, 40.6], [-9.08, 7.21, 40.58], [-0.39, 5.4, 39.54], [-2.73, 5.39, 39.56], [-3.56, 7.2, 38.4], [-9.92, 7.18, 38.42], [-5.9, 7.27, 38.42], [-12.25, 7.23, 38.42], [-6.81, 1.77, 37.27], [-9.11, 1.71, 37.29], [-0.28, 7.24, 36.22], [-2.71, 7.14, 36.19], [-3.5, 5.32, 34.95], [-10.07, 5.32, 34.95], [-5.83, 5.45, 35.29], [-12.37, 5.45, 34.98], [-7.07, 7.18, 34.52], [-9.18, 7.23, 33.87], [-0.87, 1.74, 52.28], [-2.9, 1.73, 53.0], [-3.75, 3.56, 51.88], [-10.15, 3.57, 51.1], [-6.03, 3.56, 51.83], [-12.32, 3.57, 51.69], [-6.48, 5.39, 50.62], [-9.04, 5.39, 50.51], [-0.53, 3.57, 49.42], [-2.82, 3.56, 49.58], [-3.58, 1.74, 48.37], [-9.92, 1.73, 48.31], [-5.91, 1.74, 48.36], [-12.26, 1.74, 48.37], [-6.74, 3.57, 47.23], [-9.08, 3.56, 47.22], [-0.39, 1.75, 46.18], [-2.73, 1.73, 46.2], [-3.57, 3.56, 45.05], [-9.91, 3.56, 45.04], [-5.9, 3.57, 45.06], [-12.25, 3.58, 45.04], [-6.74, 5.4, 43.91], [-9.08, 5.39, 43.9], [-0.39, 3.58, 42.86], [-2.73, 3.56, 42.88], [-3.57, 1.73, 41.73], [-9.91, 1.73, 41.73], [-5.9, 1.75, 41.74], [-12.25, 1.75, 41.72], [-6.74, 3.57, 40.6], [-9.08, 3.56, 40.58], [-0.39, 1.75, 39.54], [-2.73, 1.73, 39.56], [-3.56, 3.57, 38.43], [-9.93, 3.58, 38.4], [-5.9, 3.56, 38.43], [-12.26, 3.57, 38.38], [-6.82, 5.41, 37.42], [-9.12, 5.39, 37.22], [-0.3, 3.61, 36.14], [-2.72, 3.57, 36.25], [-3.77, 1.71, 35.62], [-10.01, 1.72, 35.13], [-5.93, 1.8, 34.99], [-12.32, 1.74, 34.98], [-6.99, 3.77, 34.21], [-9.17, 3.47, 34.01]], "largest_force_eV_per_A": 0.038}, "notes_on_the_results": {"warnings": ["The joined cell has rearranged, moving an atom of Ba in BaSe₃ by 1.3 Å, and another search could end elsewhere."]}, "run_times": ["structure search with the learned potential PET-MAD and D3 (180 atoms): 271 s on 16 vCPUs (AMD EPYC).", "r²SCAN+rVV10 potentials and edges of a bulk crystal in our DFT code, 2 runs (8 atoms): 6 to 7 s each on 16 vCPUs (AMD EPYC).", "HSE06 band edges of a bulk crystal in our DFT code, 2 runs (8 atoms): 20 to 23 s each on 16 vCPUs (AMD EPYC, Intel Xeon).", "r²SCAN+rVV10 relaxation of a slab in our DFT code, 3 runs (84 to 180 atoms): 34 to 781 s each on 16 vCPUs (AMD EPYC, Intel Xeon).", "r²SCAN+rVV10 single point of a slab in our DFT code, 3 runs (84 to 180 atoms): 50 to 562 s each on 16 vCPUs (AMD EPYC, Intel Xeon)."]}